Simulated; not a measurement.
{"series": "Reactions of MoOCl3 in the gas: abstraction at Mo–Cl", "what_changes": "the other molecule", "about": "These values are gathered from the members' own records, and the series may have further members that aren't given here. A pair of members is compared in the methods that have both. The methods disagree on it if two put it in opposite orders, each by more than any stated margin, and it's otherwise too close to tell if one is within that margin. Signs are counted likewise. A percentage is null where the mean size is within the margin. Agreement between methods doesn't show that they're right.", "quantities": [{"quantity": "the reaction's enthalpy at 298 K, in kJ/mol", "methods_and_checks": ["Single points in def2-TZVPD in PySCF, on ωB97X-D3(BJ) structures (or in a few cases ωB97X-V's) that the learned potential OrbMol-v2 proposed, with harmonic thermal terms. Each is one reaction of free molecules in the gas, which was listed by rule, and the pair may react faster in another way. Against measurements on small molecules, ωB97M-V missed three of our five marks. Its reaction enthalpies are off by 7 kJ/mol on average (8%) in 27 cases with no transition metal, which passed, and by 20 (24%) in 14 with one, which missed. Its 16 rates of abstraction are off threefold on average, which passed. Its 12 other rates are off twentyfold, and their changes between like cases by 106%, which missed. The worst are its only two of transition metals: Ti(NMe2)4 with NH3 is ten million times too slow, for no known reason, and Fe(CO)4 with H2, which changes spin, 20,000 times too fast. Its 20 activation energies are off by 7 kJ/mol (42%), which missed. In that order CCSD(T), which lacks that Ti case, is off by 6%, 16%, elevenfold, eightfold and 21%. Four more cases have no calculated rate. Nearly all the rates are of silanes and germanes, and none is of Mo, W, Ru, Rh or Ir, nor of an exchange between centres, a silylation, an addition to an oxo or a transfer of O."], "members": [{"member": "MoOCl3 + CH3 → MoOCl2 + CH3Cl (MoOCl2 as a triplet)", "ωB97M-V": -42.3, "PW6B95-D3(BJ)": -27.0, "PBE0-D3(BJ)": -24.5, "r²SCAN-D4": 10.6}, {"member": "MoOCl3 + H → MoOCl2 + HCl (MoOCl2 as a triplet)", "ωB97M-V": -118.6, "PW6B95-D3(BJ)": -101.0, "PBE0-D3(BJ)": -96.5, "r²SCAN-D4": -80.5}, {"member": "MoOCl3 + SiCl3 → MoOCl2 + SiCl4 (MoOCl2 as a triplet)", "note": "Its own record has doubts.", "ωB97M-V": -151.6, "PW6B95-D3(BJ)": -122.3, "PBE0-D3(BJ)": -120.1, "r²SCAN-D4": -97.6}, {"member": "MoOCl3 + SiH3 → MoOCl2 + SiH3Cl (MoOCl2 as a triplet)", "ωB97M-V": -149.1, "PW6B95-D3(BJ)": -126.9, "PBE0-D3(BJ)": -120.7, "r²SCAN-D4": -97.8}], "agreement": {"margin": 4.0, "all methods": {"on_each_member's_sign": {"agree": 3, "disagree": 1}, "on_each_pair's_order": {"agree": 5, "disagree": 0, "too_close_to_tell": 1}}, "PW6B95-D3(BJ) against ωB97M-V": {"on_each_member's_sign": {"agree": 4, "disagree": 0}, "on_each_pair's_order": {"agree": 5, "disagree": 0, "too_close_to_tell": 1}, "mean_difference": 21.1, "mean_absolute_difference_as_percent_of_the_mean_size": 18.3, "mean_absolute_difference_in_changes_between_members_as_percent_of_their_mean_size": 13.0}, "PBE0-D3(BJ) against ωB97M-V": {"on_each_member's_sign": {"agree": 4, "disagree": 0}, "on_each_pair's_order": {"agree": 5, "disagree": 0, "too_close_to_tell": 1}, "mean_difference": 24.9, "mean_absolute_difference_as_percent_of_the_mean_size": 21.6, "mean_absolute_difference_in_changes_between_members_as_percent_of_their_mean_size": 13.2}, "r²SCAN-D4 against ωB97M-V": {"on_each_member's_sign": {"agree": 3, "disagree": 1}, "on_each_pair's_order": {"agree": 5, "disagree": 0, "too_close_to_tell": 1}, "mean_difference": 49.1, "mean_absolute_difference_as_percent_of_the_mean_size": 42.5, "mean_absolute_difference_in_changes_between_members_as_percent_of_their_mean_size": 13.8}}}, {"quantity": "the enthalpy of the fastest path's highest saddle over the free reactants at 298 K, in kJ/mol", "methods_and_checks": ["Single points in def2-TZVPD in PySCF, on ωB97X-D3(BJ) structures (or in a few cases ωB97X-V's) that the learned potential OrbMol-v2 proposed, with harmonic thermal terms. Each is one reaction of free molecules in the gas, which was listed by rule, and the pair may react faster in another way. Against measurements on small molecules, ωB97M-V missed three of our five marks. Its reaction enthalpies are off by 7 kJ/mol on average (8%) in 27 cases with no transition metal, which passed, and by 20 (24%) in 14 with one, which missed. Its 16 rates of abstraction are off threefold on average, which passed. Its 12 other rates are off twentyfold, and their changes between like cases by 106%, which missed. The worst are its only two of transition metals: Ti(NMe2)4 with NH3 is ten million times too slow, for no known reason, and Fe(CO)4 with H2, which changes spin, 20,000 times too fast. Its 20 activation energies are off by 7 kJ/mol (42%), which missed. In that order CCSD(T), which lacks that Ti case, is off by 6%, 16%, elevenfold, eightfold and 21%. Four more cases have no calculated rate. Nearly all the rates are of silanes and germanes, and none is of Mo, W, Ru, Rh or Ir, nor of an exchange between centres, a silylation, an addition to an oxo or a transfer of O."], "members": [{"member": "MoOCl3 + CH3 → MoOCl2 + CH3Cl (MoOCl2 as a triplet)", "ωB97M-V": 30.3, "PW6B95-D3(BJ)": 15.4, "PBE0-D3(BJ)": 14.5, "r²SCAN-D4": 13.5}, {"member": "MoOCl3 + H → MoOCl2 + HCl (MoOCl2 as a triplet)", "ωB97M-V": 23.8, "PW6B95-D3(BJ)": 11.1, "PBE0-D3(BJ)": 6.9, "r²SCAN-D4": -6.8}, {"member": "MoOCl3 + SiCl3 → MoOCl2 + SiCl4 (MoOCl2 as a triplet)", "note": "Its own record has doubts.", "ωB97M-V": -50.4, "PW6B95-D3(BJ)": -51.4, "PBE0-D3(BJ)": -51.7, "r²SCAN-D4": -41.2}], "agreement": {"margin": 4.0, "all methods": {"on_each_member's_sign": {"agree": 2, "disagree": 1}, "on_each_pair's_order": {"agree": 3, "disagree": 0}}, "PW6B95-D3(BJ) against ωB97M-V": {"on_each_member's_sign": {"agree": 3, "disagree": 0}, "on_each_pair's_order": {"agree": 3, "disagree": 0}, "mean_difference": -9.53, "mean_absolute_difference_as_percent_of_the_mean_size": 27.4, "mean_absolute_difference_in_changes_between_members_as_percent_of_their_mean_size": 17.2}, "PBE0-D3(BJ) against ωB97M-V": {"on_each_member's_sign": {"agree": 3, "disagree": 0}, "on_each_pair's_order": {"agree": 3, "disagree": 0}, "mean_difference": -11.3, "mean_absolute_difference_as_percent_of_the_mean_size": 32.5, "mean_absolute_difference_in_changes_between_members_as_percent_of_their_mean_size": 19.3}, "r²SCAN-D4 against ωB97M-V": {"on_each_member's_sign": {"agree": 2, "disagree": 1}, "on_each_pair's_order": {"agree": 3, "disagree": 0}, "mean_difference": -12.7, "mean_absolute_difference_as_percent_of_the_mean_size": 54.2, "mean_absolute_difference_in_changes_between_members_as_percent_of_their_mean_size": 49.3}}}]}